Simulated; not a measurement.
{"series": "Reactions with Al(N(CH3)2)3 in the gas: exchange of ligands, by its Al–N(CH3)2, at a precursor's Cl", "what_changes": "the precursor, which may be a fragment of one or the product of its earlier exchanges, and may never have been made", "about": "These values are gathered from the members' own records, and the series may have further members that aren't given here. A pair of members is compared in the methods that have both. The methods disagree on it if two put it in opposite orders, each by more than any stated margin, and it's otherwise too close to tell if one is within that margin. Signs are counted likewise. A percentage is null where the mean size is within the margin. Agreement between methods doesn't show that they're right.", "quantities": [{"quantity": "the reaction's enthalpy at 298 K, in kJ/mol", "methods_and_checks": ["Single points in def2-TZVPD in PySCF, on ωB97X-D3(BJ) structures (or in a few cases ωB97X-V's) that the learned potential OrbMol-v2 proposed, with harmonic thermal terms. Each is one reaction of free molecules in the gas, which was listed by rule, and the pair may react faster in another way. Against measurements on small molecules, ωB97M-V missed three of our five marks. Its reaction enthalpies are off by 7 kJ/mol on average (8%) in 27 cases with no transition metal, which passed, and by 20 (24%) in 14 with one, which missed. Its 16 rates of abstraction are off threefold on average, which passed. Its 12 other rates are off twentyfold, and their changes between like cases by 106%, which missed. The worst are its only two of transition metals: Ti(NMe2)4 with NH3 is ten million times too slow, for no known reason, and Fe(CO)4 with H2, which changes spin, 20,000 times too fast. Its 20 activation energies are off by 7 kJ/mol (42%), which missed. In that order CCSD(T), which lacks that Ti case, is off by 6%, 16%, elevenfold, eightfold and 21%. Four more cases have no calculated rate. Nearly all the rates are of silanes and germanes, and none is of Mo, W, Ru, Rh or Ir, nor of an exchange between centres, a silylation, an addition to an oxo or a transfer of O."], "members": [{"member": "Al(CH3)2Cl + Al(N(CH3)2)3 → Al(N(CH3)2)(CH3)2 + Al(N(CH3)2)2Cl", "note": "Its own record has doubts.", "ωB97M-V": -7.1, "PW6B95-D3(BJ)": -6.6, "PBE0-D3(BJ)": -7.6, "r²SCAN-D4": -7.8}, {"member": "AlCl3 + Al(N(CH3)2)3 → Al(N(CH3)2)Cl2 + Al(N(CH3)2)2Cl", "note": "Its own record has doubts.", "ωB97M-V": -30.4, "PW6B95-D3(BJ)": -30.4, "PBE0-D3(BJ)": -31.8, "r²SCAN-D4": -30.3}, {"member": "BCl3 + Al(N(CH3)2)3 → BCl2N(CH3)2 + Al(N(CH3)2)2Cl", "note": "Its own record has doubts.", "ωB97M-V": -148.7, "PW6B95-D3(BJ)": -148.7, "PBE0-D3(BJ)": -149.3, "r²SCAN-D4": -146.1}, {"member": "CoCl2 + Al(N(CH3)2)3 → Co(N(CH3)2)Cl + Al(N(CH3)2)2Cl (CoCl2 as a quartet) (Co(N(CH3)2)Cl as a quartet)", "note": "Its own record has doubts.", "ωB97M-V": 6.5, "PW6B95-D3(BJ)": -3.9, "PBE0-D3(BJ)": -9.1, "r²SCAN-D4": -17.2}, {"member": "CrO2Cl2 + Al(N(CH3)2)3 → CrO2(N(CH3)2)Cl + Al(N(CH3)2)2Cl", "note": "Its own record has doubts.", "ωB97M-V": -107.3, "PW6B95-D3(BJ)": -107.2, "PBE0-D3(BJ)": -110.8, "r²SCAN-D4": -109.5}, {"member": "CuCl + Al(N(CH3)2)3 → Cu(N(CH3)2) + Al(N(CH3)2)2Cl", "note": "Its own record has doubts.", "ωB97M-V": 71.3, "PW6B95-D3(BJ)": 66.2, "PBE0-D3(BJ)": 62.4, "r²SCAN-D4": 46.0}, {"member": "GeCl4 + Al(N(CH3)2)3 → GeCl3N(CH3)2 + Al(N(CH3)2)2Cl", "note": "Its own record has doubts.", "ωB97M-V": -52.6, "PW6B95-D3(BJ)": -49.3, "PBE0-D3(BJ)": -52.6, "r²SCAN-D4": -51.8}, {"member": "HfCl4 + Al(N(CH3)2)3 → Hf(N(CH3)2)Cl3 + Al(N(CH3)2)2Cl", "note": "Its own record has doubts.", "ωB97M-V": -18.3, "PW6B95-D3(BJ)": -18.0, "PBE0-D3(BJ)": -20.7, "r²SCAN-D4": -18.4}, {"member": "InCl3 + Al(N(CH3)2)3 → In(N(CH3)2)Cl2 + Al(N(CH3)2)2Cl", "note": "Its own record has doubts.", "ωB97M-V": 5.9, "PW6B95-D3(BJ)": 7.8, "PBE0-D3(BJ)": 4.5, "r²SCAN-D4": 4.6}, {"member": "IrCl(CO)3 + Al(N(CH3)2)3 → Ir(N(CH3)2)(CO)3 + Al(N(CH3)2)2Cl", "note": "Its own record has doubts.", "ωB97M-V": 20.4, "PW6B95-D3(BJ)": 13.1, "PBE0-D3(BJ)": 5.0, "r²SCAN-D4": -7.2}, {"member": "IrCl3 + Al(N(CH3)2)3 → Ir(N(CH3)2)Cl2 + Al(N(CH3)2)2Cl (IrCl3 as a triplet)", "note": "Its own record has doubts.", "ωB97M-V": -145.3, "PW6B95-D3(BJ)": -144.0, "PBE0-D3(BJ)": -146.8, "r²SCAN-D4": -143.6}, {"member": "MoCl4 + Al(N(CH3)2)3 → Mo(N(CH3)2)Cl3 + Al(N(CH3)2)2Cl (MoCl4 as a triplet) (Mo(N(CH3)2)Cl3 as a triplet)", "note": "Its own record has doubts.", "ωB97M-V": -73.2, "PW6B95-D3(BJ)": -67.6, "PBE0-D3(BJ)": -73.2, "r²SCAN-D4": -69.4}, {"member": "MoCl5 + Al(N(CH3)2)3 → Mo(N(CH3)2)Cl4 + Al(N(CH3)2)2Cl", "note": "Its own record has doubts.", "ωB97M-V": -124.3, "PW6B95-D3(BJ)": -119.3, "PBE0-D3(BJ)": -122.1, "r²SCAN-D4": -120.0}, {"member": "MoO2Cl2 + Al(N(CH3)2)3 → MoO2(N(CH3)2)Cl + Al(N(CH3)2)2Cl", "note": "Its own record has doubts.", "ωB97M-V": -72.1, "PW6B95-D3(BJ)": -71.6, "PBE0-D3(BJ)": -75.4, "r²SCAN-D4": -72.9}, {"member": "MoOCl3 + Al(N(CH3)2)3 → MoO(N(CH3)2)Cl2 + Al(N(CH3)2)2Cl", "note": "Its own record has doubts.", "ωB97M-V": -86.2, "PW6B95-D3(BJ)": -83.8, "PBE0-D3(BJ)": -88.4, "r²SCAN-D4": -85.5}, {"member": "MoOCl4 + Al(N(CH3)2)3 → MoO(N(CH3)2)Cl3 + Al(N(CH3)2)2Cl", "note": "Its own record has doubts.", "ωB97M-V": -130.0, "PW6B95-D3(BJ)": -121.0, "PBE0-D3(BJ)": -125.6, "r²SCAN-D4": -119.1}, {"member": "NbCl5 + Al(N(CH3)2)3 → Nb(N(CH3)2)Cl4 + Al(N(CH3)2)2Cl", "note": "Its own record has doubts.", "ωB97M-V": -91.1, "PW6B95-D3(BJ)": -85.1, "PBE0-D3(BJ)": -87.8, "r²SCAN-D4": -82.9}, {"member": "NiCl2 + Al(N(CH3)2)3 → Ni(N(CH3)2)Cl + Al(N(CH3)2)2Cl (NiCl2 as a triplet) (Ni(N(CH3)2)Cl as a triplet)", "note": "Its own record has doubts.", "ωB97M-V": -20.6, "PW6B95-D3(BJ)": -27.2, "PBE0-D3(BJ)": -31.8, "r²SCAN-D4": -33.9}, {"member": "PtCl2(CO)2 + Al(N(CH3)2)3 → Pt(N(CH3)2)Cl(CO)2 + Al(N(CH3)2)2Cl", "note": "Its own record has doubts.", "ωB97M-V": 0.6, "PW6B95-D3(BJ)": 2.3, "PBE0-D3(BJ)": -0.4, "r²SCAN-D4": -3.4}, {"member": "ReCl5 + Al(N(CH3)2)3 → Re(N(CH3)2)Cl4 + Al(N(CH3)2)2Cl (ReCl5 as a triplet) (Re(N(CH3)2)Cl4 as a triplet)", "note": "Its own record has doubts.", "ωB97M-V": -145.1, "PW6B95-D3(BJ)": -138.7, "PBE0-D3(BJ)": -142.5, "r²SCAN-D4": -139.8}, {"member": "RhCl(CO)2 + Al(N(CH3)2)3 → Rh(N(CH3)2)(CO)2 + Al(N(CH3)2)2Cl", "note": "Its own record has doubts.", "ωB97M-V": -6.8, "PW6B95-D3(BJ)": -14.6, "PBE0-D3(BJ)": -20.2, "r²SCAN-D4": -33.4}, {"member": "RhCl3 + Al(N(CH3)2)3 → Rh(N(CH3)2)Cl2 + Al(N(CH3)2)2Cl (Rh(N(CH3)2)Cl2 as a triplet)", "note": "Its own record has doubts.", "ωB97M-V": -126.2, "PW6B95-D3(BJ)": -126.9, "PBE0-D3(BJ)": -137.8, "r²SCAN-D4": -146.1}, {"member": "RuCl4 + Al(N(CH3)2)3 → Ru(N(CH3)2)Cl3 + Al(N(CH3)2)2Cl", "note": "Its own record has doubts.", "ωB97M-V": -125.9, "PW6B95-D3(BJ)": -119.5, "PBE0-D3(BJ)": -126.1, "r²SCAN-D4": -121.2}, {"member": "ScCl3 + Al(N(CH3)2)3 → Sc(N(CH3)2)Cl2 + Al(N(CH3)2)2Cl", "note": "Its own record has doubts.", "ωB97M-V": -1.8, "PW6B95-D3(BJ)": -2.6, "PBE0-D3(BJ)": -5.8, "r²SCAN-D4": -4.3}, {"member": "SiCl4 + Al(N(CH3)2)3 → SiCl3N(CH3)2 + Al(N(CH3)2)2Cl", "ωB97M-V": -72.8, "PW6B95-D3(BJ)": -71.2, "PBE0-D3(BJ)": -73.0, "r²SCAN-D4": -70.5}, {"member": "SiH2Cl2 + Al(N(CH3)2)3 → SiH2ClN(CH3)2 + Al(N(CH3)2)2Cl", "ωB97M-V": -61.0, "PW6B95-D3(BJ)": -59.6, "PBE0-D3(BJ)": -61.5, "r²SCAN-D4": -59.8}, {"member": "SiHCl3 + Al(N(CH3)2)3 → SiHCl2N(CH3)2 + Al(N(CH3)2)2Cl", "note": "Its own record has doubts.", "ωB97M-V": -66.7, "PW6B95-D3(BJ)": -65.3, "PBE0-D3(BJ)": -67.2, "r²SCAN-D4": -64.9}, {"member": "SnCl2 + Al(N(CH3)2)3 → Sn(N(CH3)2)Cl + Al(N(CH3)2)2Cl", "note": "Its own record has doubts.", "ωB97M-V": -8.1, "PW6B95-D3(BJ)": -6.6, "PBE0-D3(BJ)": -10.8, "r²SCAN-D4": -13.6}, {"member": "SnCl4 + Al(N(CH3)2)3 → Sn(N(CH3)2)Cl3 + Al(N(CH3)2)2Cl", "note": "Its own record has doubts.", "ωB97M-V": -19.4, "PW6B95-D3(BJ)": -16.8, "PBE0-D3(BJ)": -20.6, "r²SCAN-D4": -20.0}, {"member": "TaCl5 + Al(N(CH3)2)3 → Ta(N(CH3)2)Cl4 + Al(N(CH3)2)2Cl", "note": "Its own record has doubts.", "ωB97M-V": -79.0, "PW6B95-D3(BJ)": -75.0, "PBE0-D3(BJ)": -77.3, "r²SCAN-D4": -73.9}, {"member": "Ti(CH3)Cl3 + Al(N(CH3)2)3 → Ti(N(CH3)2)(CH3)Cl2 + Al(N(CH3)2)2Cl", "ωB97M-V": -34.1, "PW6B95-D3(BJ)": -32.6, "PBE0-D3(BJ)": -36.1, "r²SCAN-D4": -33.0}, {"member": "TiCl4 + Al(N(CH3)2)3 → Ti(N(CH3)2)Cl3 + Al(N(CH3)2)2Cl", "note": "Its own record has doubts.", "ωB97M-V": -56.7, "PW6B95-D3(BJ)": -53.4, "PBE0-D3(BJ)": -56.3, "r²SCAN-D4": -51.5}, {"member": "VCl4 + Al(N(CH3)2)3 → V(N(CH3)2)Cl3 + Al(N(CH3)2)2Cl", "note": "Its own record has doubts.", "ωB97M-V": -99.2, "PW6B95-D3(BJ)": -95.3, "PBE0-D3(BJ)": -99.8, "r²SCAN-D4": -95.4}, {"member": "VOCl3 + Al(N(CH3)2)3 → VO(N(CH3)2)Cl2 + Al(N(CH3)2)2Cl", "note": "Its own record has doubts.", "ωB97M-V": -103.8, "PW6B95-D3(BJ)": -100.0, "PBE0-D3(BJ)": -103.2, "r²SCAN-D4": -100.0}, {"member": "WCl5 + Al(N(CH3)2)3 → W(N(CH3)2)Cl4 + Al(N(CH3)2)2Cl", "note": "Its own record has doubts.", "ωB97M-V": -112.0, "PW6B95-D3(BJ)": -108.8, "PBE0-D3(BJ)": -111.9, "r²SCAN-D4": -110.8}, {"member": "WCl6 + Al(N(CH3)2)3 → W(N(CH3)2)Cl5 + Al(N(CH3)2)2Cl", "note": "Its own record has doubts.", "ωB97M-V": -123.9, "PW6B95-D3(BJ)": -117.7, "PBE0-D3(BJ)": -117.4, "r²SCAN-D4": -114.0}, {"member": "WO2Cl2 + Al(N(CH3)2)3 → WO2(N(CH3)2)Cl + Al(N(CH3)2)2Cl", "note": "Its own record has doubts.", "ωB97M-V": -73.7, "PW6B95-D3(BJ)": -72.5, "PBE0-D3(BJ)": -75.7, "r²SCAN-D4": -72.4}, {"member": "WOCl4 + Al(N(CH3)2)3 → WO(N(CH3)2)Cl3 + Al(N(CH3)2)2Cl", "note": "Its own record has doubts.", "ωB97M-V": -110.3, "PW6B95-D3(BJ)": -104.8, "PBE0-D3(BJ)": -108.9, "r²SCAN-D4": -104.7}, {"member": "YCl3 + Al(N(CH3)2)3 → Y(N(CH3)2)Cl2 + Al(N(CH3)2)2Cl", "note": "Its own record has doubts.", "ωB97M-V": 26.9, "PW6B95-D3(BJ)": 24.3, "PBE0-D3(BJ)": 20.8, "r²SCAN-D4": 23.1}, {"member": "ZnCl2 + Al(N(CH3)2)3 → Zn(N(CH3)2)Cl + Al(N(CH3)2)2Cl", "note": "Its own record has doubts.", "ωB97M-V": 33.3, "PW6B95-D3(BJ)": 34.2, "PBE0-D3(BJ)": 30.6, "r²SCAN-D4": 28.5}, {"member": "ZrCl4 + Al(N(CH3)2)3 → Zr(N(CH3)2)Cl3 + Al(N(CH3)2)2Cl", "note": "Its own record has doubts.", "ωB97M-V": -23.8, "PW6B95-D3(BJ)": -22.8, "PBE0-D3(BJ)": -25.8, "r²SCAN-D4": -22.8}], "agreement": {"margin": 4.0, "all methods": {"on_each_member's_sign": {"agree": 37, "disagree": 2, "too_close_to_tell": 2}, "on_each_pair's_order": {"agree": 755, "disagree": 8, "too_close_to_tell": 57}}, "PW6B95-D3(BJ) against ωB97M-V": {"on_each_member's_sign": {"agree": 38, "disagree": 0, "too_close_to_tell": 3}, "on_each_pair's_order": {"agree": 773, "disagree": 1, "too_close_to_tell": 46}, "mean_difference": 1.27, "mean_absolute_difference_as_percent_of_the_mean_size": 4.9, "mean_absolute_difference_in_changes_between_members_as_percent_of_their_mean_size": 6.7}, "PBE0-D3(BJ) against ωB97M-V": {"on_each_member's_sign": {"agree": 38, "disagree": 1, "too_close_to_tell": 2}, "on_each_pair's_order": {"agree": 774, "disagree": 1, "too_close_to_tell": 45}, "mean_difference": -2.33, "mean_absolute_difference_as_percent_of_the_mean_size": 5.2, "mean_absolute_difference_in_changes_between_members_as_percent_of_their_mean_size": 7.7}, "r²SCAN-D4 against ωB97M-V": {"on_each_member's_sign": {"agree": 37, "disagree": 2, "too_close_to_tell": 2}, "on_each_pair's_order": {"agree": 759, "disagree": 8, "too_close_to_tell": 53}, "mean_difference": -1.86, "mean_absolute_difference_as_percent_of_the_mean_size": 9.2, "mean_absolute_difference_in_changes_between_members_as_percent_of_their_mean_size": 14.4}}}, {"quantity": "the enthalpy of the fastest path's highest saddle over the free reactants at 298 K, in kJ/mol", "methods_and_checks": ["Single points in def2-TZVPD in PySCF, on ωB97X-D3(BJ) structures (or in a few cases ωB97X-V's) that the learned potential OrbMol-v2 proposed, with harmonic thermal terms. Each is one reaction of free molecules in the gas, which was listed by rule, and the pair may react faster in another way. Against measurements on small molecules, ωB97M-V missed three of our five marks. Its reaction enthalpies are off by 7 kJ/mol on average (8%) in 27 cases with no transition metal, which passed, and by 20 (24%) in 14 with one, which missed. Its 16 rates of abstraction are off threefold on average, which passed. Its 12 other rates are off twentyfold, and their changes between like cases by 106%, which missed. The worst are its only two of transition metals: Ti(NMe2)4 with NH3 is ten million times too slow, for no known reason, and Fe(CO)4 with H2, which changes spin, 20,000 times too fast. Its 20 activation energies are off by 7 kJ/mol (42%), which missed. In that order CCSD(T), which lacks that Ti case, is off by 6%, 16%, elevenfold, eightfold and 21%. Four more cases have no calculated rate. Nearly all the rates are of silanes and germanes, and none is of Mo, W, Ru, Rh or Ir, nor of an exchange between centres, a silylation, an addition to an oxo or a transfer of O."], "members": [{"member": "BCl3 + Al(N(CH3)2)3 → BCl2N(CH3)2 + Al(N(CH3)2)2Cl", "note": "Its own record has doubts.", "ωB97M-V": -176.6, "PW6B95-D3(BJ)": -171.6, "PBE0-D3(BJ)": -173.4, "r²SCAN-D4": -167.7}, {"member": "CoCl2 + Al(N(CH3)2)3 → Co(N(CH3)2)Cl + Al(N(CH3)2)2Cl (CoCl2 as a quartet) (Co(N(CH3)2)Cl as a quartet)", "note": "Its own record has doubts.", "ωB97M-V": -102.0, "PW6B95-D3(BJ)": -100.8, "PBE0-D3(BJ)": -106.9, "r²SCAN-D4": -110.8}, {"member": "CrO2Cl2 + Al(N(CH3)2)3 → CrO2(N(CH3)2)Cl + Al(N(CH3)2)2Cl", "note": "Its own record has doubts.", "ωB97M-V": -22.2, "PW6B95-D3(BJ)": -33.0, "PBE0-D3(BJ)": -32.1, "r²SCAN-D4": -47.5}, {"member": "GeCl4 + Al(N(CH3)2)3 → GeCl3N(CH3)2 + Al(N(CH3)2)2Cl", "note": "Its own record has doubts.", "ωB97M-V": -7.3, "PW6B95-D3(BJ)": -7.7, "PBE0-D3(BJ)": -5.2, "r²SCAN-D4": -1.2}, {"member": "MoCl5 + Al(N(CH3)2)3 → Mo(N(CH3)2)Cl4 + Al(N(CH3)2)2Cl", "note": "Its own record has doubts.", "ωB97M-V": -120.2, "PW6B95-D3(BJ)": -131.1, "PBE0-D3(BJ)": -123.6, "r²SCAN-D4": -132.4}, {"member": "MoO2Cl2 + Al(N(CH3)2)3 → MoO2(N(CH3)2)Cl + Al(N(CH3)2)2Cl", "note": "Its own record has doubts.", "ωB97M-V": -60.6, "PW6B95-D3(BJ)": -60.0, "PBE0-D3(BJ)": -58.0, "r²SCAN-D4": -54.4}, {"member": "MoOCl4 + Al(N(CH3)2)3 → MoO(N(CH3)2)Cl3 + Al(N(CH3)2)2Cl", "note": "Its own record has doubts.", "ωB97M-V": -89.4, "PW6B95-D3(BJ)": -97.4, "PBE0-D3(BJ)": -91.8, "r²SCAN-D4": -99.2}, {"member": "ReCl5 + Al(N(CH3)2)3 → Re(N(CH3)2)Cl4 + Al(N(CH3)2)2Cl (ReCl5 as a triplet) (Re(N(CH3)2)Cl4 as a triplet)", "note": "Its own record has doubts.", "ωB97M-V": -33.3, "PW6B95-D3(BJ)": -43.1, "PBE0-D3(BJ)": -39.6, "r²SCAN-D4": -49.4}, {"member": "RuCl4 + Al(N(CH3)2)3 → Ru(N(CH3)2)Cl3 + Al(N(CH3)2)2Cl", "note": "Its own record has doubts.", "ωB97M-V": -26.7, "PW6B95-D3(BJ)": -34.2, "PBE0-D3(BJ)": -33.1, "r²SCAN-D4": -38.1}, {"member": "SiCl4 + Al(N(CH3)2)3 → SiCl3N(CH3)2 + Al(N(CH3)2)2Cl", "ωB97M-V": 5.8, "PW6B95-D3(BJ)": 3.8, "PBE0-D3(BJ)": 7.1, "r²SCAN-D4": 12.1}, {"member": "SiHCl3 + Al(N(CH3)2)3 → SiHCl2N(CH3)2 + Al(N(CH3)2)2Cl", "note": "Its own record has doubts.", "ωB97M-V": -17.8, "PW6B95-D3(BJ)": -18.2, "PBE0-D3(BJ)": -18.3, "r²SCAN-D4": -12.8}, {"member": "TaCl5 + Al(N(CH3)2)3 → Ta(N(CH3)2)Cl4 + Al(N(CH3)2)2Cl", "note": "Its own record has doubts.", "ωB97M-V": -78.9, "PW6B95-D3(BJ)": -83.7, "PBE0-D3(BJ)": -72.9, "r²SCAN-D4": -64.1}, {"member": "VOCl3 + Al(N(CH3)2)3 → VO(N(CH3)2)Cl2 + Al(N(CH3)2)2Cl", "note": "Its own record has doubts.", "ωB97M-V": -44.9, "PW6B95-D3(BJ)": -51.8, "PBE0-D3(BJ)": -45.9, "r²SCAN-D4": -45.2}, {"member": "WCl5 + Al(N(CH3)2)3 → W(N(CH3)2)Cl4 + Al(N(CH3)2)2Cl", "note": "Its own record has doubts.", "ωB97M-V": -119.1, "PW6B95-D3(BJ)": -126.7, "PBE0-D3(BJ)": -116.6, "r²SCAN-D4": -116.0}, {"member": "WCl6 + Al(N(CH3)2)3 → W(N(CH3)2)Cl5 + Al(N(CH3)2)2Cl", "note": "Its own record has doubts.", "ωB97M-V": 8.9, "PW6B95-D3(BJ)": -9.7, "PBE0-D3(BJ)": -9.6, "r²SCAN-D4": -21.9}, {"member": "WOCl4 + Al(N(CH3)2)3 → WO(N(CH3)2)Cl3 + Al(N(CH3)2)2Cl", "note": "Its own record has doubts.", "ωB97M-V": -111.0, "PW6B95-D3(BJ)": -113.3, "PBE0-D3(BJ)": -105.1, "r²SCAN-D4": -100.3}], "agreement": {"margin": 4.0, "all methods": {"on_each_member's_sign": {"agree": 13, "disagree": 1, "too_close_to_tell": 2}, "on_each_pair's_order": {"agree": 109, "disagree": 5, "too_close_to_tell": 6}}, "PW6B95-D3(BJ) against ωB97M-V": {"on_each_member's_sign": {"agree": 14, "disagree": 1, "too_close_to_tell": 1}, "on_each_pair's_order": {"agree": 115, "disagree": 0, "too_close_to_tell": 5}, "mean_difference": -5.2, "mean_absolute_difference_as_percent_of_the_mean_size": 9.4, "mean_absolute_difference_in_changes_between_members_as_percent_of_their_mean_size": 10.9}, "PBE0-D3(BJ) against ωB97M-V": {"on_each_member's_sign": {"agree": 15, "disagree": 1}, "on_each_pair's_order": {"agree": 115, "disagree": 1, "too_close_to_tell": 4}, "mean_difference": -1.86, "mean_absolute_difference_as_percent_of_the_mean_size": 7.5, "mean_absolute_difference_in_changes_between_members_as_percent_of_their_mean_size": 11.3}, "r²SCAN-D4 against ωB97M-V": {"on_each_member's_sign": {"agree": 14, "disagree": 1, "too_close_to_tell": 1}, "on_each_pair's_order": {"agree": 110, "disagree": 5, "too_close_to_tell": 5}, "mean_difference": -3.35, "mean_absolute_difference_as_percent_of_the_mean_size": 17.2, "mean_absolute_difference_in_changes_between_members_as_percent_of_their_mean_size": 24.5}}}]}